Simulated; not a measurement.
{"formula": "AuAl5S8", "space_group": "F-43m", "property": "band gap", "method": {"name": "HSE06, without phonons or spin–orbit coupling, but for the values that name the coupling", "program": "dft", "known_error": "In our tests on 150 semiconductors to which it gave 1 to 4 eV, HSE06 missed the measured gap by 0.3 eV on average, and was up to about 1 eV too narrow in ionic ones."}, "notes": ["HSE06's band edges were sought on its k-mesh, at points where the ground state's bands lie at or near their edges, and where its own levels pointed to a narrower gap. So a place that symmetry doesn't fix is usually taken from those bands, and is only rough.", "The change that spin–orbit coupling makes to the gap is from HSE06 made self-consistent with it.", "Coordinates of k are in the reciprocal axes of the conventional cell."], "structure": {"cell": {"a": 10.101}, "sites": [["Au", "4a", 0, 0, 0], ["Al", "4c", 0.25, 0.25, 0.25], ["Al", "16e", 0.6311, 0.6311, 0.6311], ["S", "16e", 0.3832, 0.3832, 0.3832], ["S", "16e", 0.8633, 0.8633, 0.8633]], "relaxed_in": "r²SCAN", "starting_structure": "a guess, made by putting other elements into another crystal's structure, and relaxing or resizing it with learned potentials"}, "values": {"band_gap_eV": 2.07, "gap_type": "indirect", "valence_top_at": "near k = (0.39, 0.39, 0.06)", "conduction_bottom_at": "Γ", "least_direct_gap_eV": 2.14, "least_direct_gap_at": "Γ", "band_gap_with_spin_orbit_eV": 2.02, "least_direct_gap_with_spin_orbit_eV": 2.11}, "ground_state": {"method": "r²SCAN", "program": "dft", "energy_above_hull_meV_per_atom": 51, "band_gap_eV": 1.64, "band_gap_with_spin_orbit_eV": 1.59, "magnetic_order": "none"}, "run_times": {"this_property": ["HSE06 single point with band energies, 2 runs (14 atoms, bands at 1 k-point): 16 s (16 k-points) and 25 s (4×4×4 k-mesh) on 16 vCPUs (AMD EPYC).", "HSE06+SOC single point with band energies (14 atoms, 16 k-points, bands at 1 k-point): 94 s on 16 vCPUs (AMD EPYC).", "Together these used 36 vCPU-minutes."]}}